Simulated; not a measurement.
{"material": "P4₂/mnm GeO₂(110) on P-4m2 AlInAs₂(100) [zincblende (110)]", "family": "junctions of semiconductors and insulators", "design": {"substrate": "AlInAs2", "film": "GeO2", "fit": 1}, "method": "One abrupt interface between two stoichiometric slabs in vacuum, at 0 K, with the film strained to the substrate. Indices are on the axes of each space group's standard setting. Each crystal was relaxed beforehand in r²SCAN+rVV10 in VASP. The learned potential PET-MAD ranked its faces and endings, and with D3 chose the arrangement, and but for magnetic metals and some other magnets set the film's thinning and inner displacements and each slab's far face, which DFT holds as they are. r²SCAN+rVV10 in our DFT code (PAW, 480 eV, dipole correction) relaxed up to 6 Å on each side of the interface, and the same atoms of each slab alone, for up to three pairs of endings. The values are those of the pair with the highest work of separation less the cost of its two cuts, which is the potential's less what the bare slabs gain in DFT. Band edges are those of the unstrained bulk crystals in HSE06, plus any spin–orbit shift from r²SCAN in VASP, lined up by the atoms' potentials in each slab's middle, and followed to the interface along any field there.", "check_against_measurements": {"summary": "The valence offsets were compared with published measurements on 103 pairs, whatever face was measured, and the conduction offsets on 40, many of them derived from measured gaps. They were 0.91 and 0.93 eV off (root mean square). Half of the valence offsets were within 0.38 eV, but 19 missed by over 1 eV, and the worst by 3.9 eV. Sorted afterwards, those with a face that is said to be made neutral by a partly filled plane, or with a warning of a field, did no better than predicting no change, and those with a gap of over 6 eV were about 1.2 eV off. The work and the dipole are unchecked. About a fifth of the library was added after this comparison: most of its magnets, ordered alloys and semimetals, every crystal of over 24 atoms, and those with Pr, Nd or a noble gas.", "properties": {"valence offset": {"bar": "missed, with a mean error in a change of 0.92 eV, against a bar of 0.35 and 1.76 for predicting no change", "least_change_taken_as_resolved": "0.95 eV"}, "conduction offset": {"bar": "missed, with a mean error in a change of 0.70 eV, against a bar of 0.35 and 1.42 for predicting no change", "least_change_taken_as_resolved": "0.95 eV"}}}, "warnings": ["Under this face, AlInAs₂'s ordered cell has planes with unlike shares of In and Al, where a random alloy's are alike. So its bare levels and the values belong to this ordering and ending, and needn't be the alloy's.", "AlInAs₂ is a small ordered cell, which stands for a crystal whose mixed atoms are usually disordered. Its gap and band edges may differ from a random one's by a few tenths of an eV.", "Nothing tests how far the two crystals would react in time, or whether this interface could be grown. Other faces, endings or oxygen contents can give very different values."], "substrate": {"formula": "AlInAs2", "space_group": "P-4m2", "lattice_lengths_A": [4.14, 4.14, 5.898], "face": "(100)", "cells_in_the_ending": 1, "outer_planes_before_relaxing": "AlAs, InAs at 2.1 Å", "on_the_relaxed_bare_face": "each element's outermost atom lies at a depth of 0.0 Å for As, 0.8 Å for Al and 2.2 Å for In", "hse06_gap_eV": 1.4, "r2scan_rvv10_gap_without_spin_orbit_coupling_eV": 1.22, "spin_orbit_coupling_included": true, "bare_ionisation_energy_eV": 5.45, "bare_electron_affinity_eV": 4.05}, "film": {"formula": "GeO2", "space_group": "P4_2/mnm", "lattice_lengths_A": [4.4, 4.4, 2.875], "face": "(110)", "cells_in_the_ending": 1, "outer_planes_before_relaxing": "O, Ge₂O₂ at 1.2 Å, O at 2.4 Å", "on_the_relaxed_bare_face": "each element's outermost atom lies at a depth of 0.0 Å for O and 1.0 Å for Ge", "note": "The lattice lengths are the unstrained crystal's, and the bare levels the strained film's.", "hse06_gap_eV": 3.75, "r2scan_rvv10_gap_without_spin_orbit_coupling_eV": 2.51, "spin_orbit_coupling_included": true, "bare_ionisation_energy_eV": 9.27, "bare_electron_affinity_eV": 5.52}, "fit": "4 cells of GeO₂(110) on 3 of AlInAs₂(100), with [001] along [001], in 73.3 Å² and 216 atoms; the film is strained by +2.6% and −0.2% in the plane and −0.7% along its normal", "values": {"valence_offset_eV": -2.68, "conduction_offset_eV": -0.32, "work_of_separation_J_per_m2": 0.95, "shortest_distance_across_A": 1.83, "interface_dipole_eV": 1.14, "alignment": "staggered (type II), with the lower conduction edge in GeO₂ and the higher valence edge in AlInAs₂"}, "standard_errors": {}, "definitions": {"valence_offset_eV": "The film's valence edge less the substrate's.", "conduction_offset_eV": "The film's conduction edge less the substrate's.", "work_of_separation_J_per_m2": "The energy to part the interface into two relaxed slabs, with the film still strained.", "shortest_distance_across_A": "The shortest distance between an atom of the substrate and one of the film.", "interface_dipole_eV": "How far joining raises the film's levels against the substrate's, from where a common vacuum level puts them."}, "search": ["the learned potential PET-MAD, with D3's dispersion, relaxed 32 placings of 2 pairs of endings, and has a work of separation of 0.91 J/m² for this one", "AlInAs₂ ends, before relaxing and in one cell of its face, in AlAs, InAs at 2.1 Å", "GeO₂ ends, before relaxing and in one cell of its face, in O, Ge₂O₂ at 1.2 Å, O at 2.4 Å", "AlInAs₂'s indices are on its ordered cell's axes, and its (100) is the (110) face of its parent zincblende"], "other_endings": ["in the same DFT with AlInAs₂ ending in InAs, AlAs at 2.1 Å, which ranks 0.32 J/m² behind: valence offset −2.68 eV, conduction offset −0.33 eV, dipole +1.25 eV and work of separation 0.63 J/m², with a bare ionisation energy of 5.33 eV for AlInAs₂ and O–In nearest across (its joined cell's furthest atom, of As, moved 0.76 Å)"], "bonding": "shortest distance across 1.83 Å (O–Al, the film's atom first); contacts within 1.17 times their covalent radii and 0.7 Å of both atoms' shortest: O–Al 4.1 per nm² at 1.83–1.97 Å, O–As 1.4 per nm² at 1.91 Å, Ge–As 1.4 per nm² at 2.51 Å, Ge–Al 1.4 per nm² at 2.58 Å", "structure": {"cell_A": [[0.0, 5.898, 0.0], [-12.419, 0.0, 0.0], [0.0, 0.0, 56.0]], "symbols": "In As Al As In As Al As In As Al As In As Al As In As Al As In As Al As In As Al As In As Al As In As Al As In As Al As In As Al As In As Al As In As Al As In As Al As In As Al As In As Al As In As Al As In As Al As O Ge Ge O O O O Ge Ge O O O O Ge Ge O O O O Ge Ge O O O O Ge Ge O O O O Ge Ge O O O O Ge Ge O O O O Ge Ge O O O O Ge Ge O O O O Ge Ge O O O O Ge Ge O O O O Ge Ge O O O O Ge Ge O O O O Ge Ge O O O O Ge Ge O O O O Ge Ge O O O O Ge Ge O O O O Ge Ge O O O O Ge Ge O O O O Ge Ge O O O O Ge Ge O O O O Ge Ge O O O O Ge Ge O O O O Ge Ge O O O", "substrate_atoms": 72, "positions_from_the_learned_potential_A": [[-8.28, 5.46, 7.5], [-6.21, 4.08, 6.85], [-6.21, 2.95, 9.03], [-8.28, 1.6, 9.09], [-8.28, 5.88, 11.19], [-6.21, 4.27, 11.15], [-6.21, 2.95, 13.23], [-8.28, 1.6, 13.23], [-8.28, 0.0, 15.3], [-6.21, 4.3, 15.3], [-6.21, 2.95, 17.37], [-8.28, 1.6, 17.37], [-8.28, 0.0, 19.44], [-6.21, 4.3, 19.44], [-6.21, 2.95, 21.51], [-8.28, 1.6, 21.51], [-8.28, 0.0, 23.58], [-6.21, 4.3, 23.58], [-6.21, 2.89, 25.6], [-8.3, 1.6, 25.68], [-8.28, 5.73, 27.61], [-6.21, 4.16, 27.7], [-6.21, 2.92, 29.84], [-8.32, 1.53, 29.56], [-4.14, 5.46, 7.5], [-2.07, 4.08, 6.85], [-2.07, 2.95, 9.03], [-4.14, 1.6, 9.09], [-4.14, 5.88, 11.19], [-2.07, 4.27, 11.15], [-2.07, 2.95, 13.23], [-4.14, 1.6, 13.23], [-4.14, 0.0, 15.3], [-2.07, 4.3, 15.3], [-2.07, 2.95, 17.37], [-4.14, 1.6, 17.37], [-4.14, 0.0, 19.44], [-2.07, 4.3, 19.44], [-2.07, 2.95, 21.51], [-4.14, 1.6, 21.51], [-4.14, 0.0, 23.58], [-2.07, 4.3, 23.58], [-2.04, 2.96, 25.64], [-4.13, 1.6, 25.68], [-4.15, 5.73, 27.6], [-1.97, 4.38, 27.67], [-2.21, 3.09, 29.68], [-4.1, 1.53, 29.56], [-0.0, 5.46, 7.5], [-10.35, 4.08, 6.85], [-10.35, 2.95, 9.03], [-12.42, 1.6, 9.09], [-12.42, 5.88, 11.19], [-10.35, 4.27, 11.15], [-10.35, 2.95, 13.23], [0.0, 1.6, 13.23], [0.0, 0.0, 15.3], [-10.35, 4.3, 15.3], [-10.35, 2.95, 17.37], [0.0, 1.6, 17.37], [0.0, 0.0, 19.44], [-10.35, 4.3, 19.44], [-10.35, 2.95, 21.51], [0.0, 1.6, 21.51], [0.0, 0.0, 23.58], [-10.35, 4.3, 23.58], [-10.38, 2.96, 25.64], [-0.0, 1.61, 25.65], [-0.0, 0.21, 27.83], [-10.46, 4.38, 27.66], [-10.21, 3.09, 29.68], [-0.0, 1.81, 29.92], [-6.22, 3.89, 49.15], [-3.11, 3.89, 47.79], [-6.22, 5.36, 48.1], [-4.26, 5.36, 48.08], [-1.96, 5.36, 48.07], [-6.22, 3.88, 46.73], [-3.11, 3.89, 46.0], [-6.22, 3.88, 44.87], [-3.11, 5.36, 44.77], [-1.23, 5.36, 44.82], [-4.99, 5.36, 44.82], [-3.11, 3.89, 43.62], [-6.22, 3.89, 42.94], [-3.11, 3.88, 41.74], [-6.22, 5.36, 41.74], [-4.32, 5.36, 41.74], [-1.9, 5.37, 41.73], [-6.22, 3.89, 40.53], [-3.11, 3.89, 39.85], [-6.22, 3.88, 38.65], [-3.11, 5.36, 38.65], [-1.21, 5.36, 38.65], [-5.01, 5.37, 38.64], [-3.11, 3.89, 37.44], [-6.22, 3.89, 36.76], [-3.12, 3.89, 35.58], [-6.22, 5.32, 35.58], [-4.31, 5.36, 35.54], [-1.9, 5.36, 35.55], [-6.22, 3.9, 34.29], [-3.15, 3.92, 33.63], [-6.22, 3.86, 32.18], [-3.12, 5.35, 32.4], [-1.2, 5.33, 32.29], [-5.01, 5.43, 32.31], [-3.04, 3.81, 31.17], [-0.01, 3.89, 49.15], [-9.32, 3.89, 47.79], [-0.01, 5.36, 48.1], [-10.47, 5.36, 48.08], [-8.17, 5.36, 48.07], [-0.01, 3.88, 46.73], [-9.32, 3.89, 46.0], [-0.01, 3.88, 44.87], [-9.32, 5.36, 44.77], [-7.44, 5.36, 44.82], [-11.2, 5.36, 44.82], [-9.32, 3.89, 43.62], [-0.01, 3.89, 42.94], [-9.32, 3.88, 41.74], [-0.01, 5.36, 41.74], [-10.53, 5.36, 41.74], [-8.11, 5.37, 41.73], [-0.01, 3.89, 40.53], [-9.32, 3.89, 39.85], [-0.01, 3.88, 38.65], [-9.32, 5.36, 38.65], [-7.42, 5.36, 38.65], [-11.22, 5.37, 38.64], [-9.32, 3.89, 37.44], [-0.01, 3.89, 36.76], [-9.32, 3.89, 35.58], [-0.01, 5.38, 35.61], [-10.54, 5.36, 35.55], [-8.12, 5.36, 35.54], [-0.01, 3.93, 34.42], [-9.28, 3.92, 33.63], [-0.01, 3.92, 32.67], [-9.32, 5.35, 32.4], [-7.43, 5.43, 32.31], [-11.23, 5.33, 32.29], [-9.4, 3.81, 31.17], [-6.22, 0.94, 49.15], [-3.11, 0.94, 47.79], [-6.22, 2.41, 48.1], [-4.26, 2.41, 48.08], [-1.96, 2.41, 48.07], [-6.22, 0.94, 46.73], [-3.11, 0.94, 46.0], [-6.22, 0.94, 44.87], [-3.11, 2.41, 44.77], [-1.23, 2.41, 44.82], [-4.99, 2.41, 44.82], [-3.11, 0.94, 43.62], [-6.22, 0.94, 42.94], [-3.11, 0.94, 41.74], [-6.22, 2.41, 41.74], [-4.32, 2.41, 41.74], [-1.9, 2.42, 41.73], [-6.22, 0.94, 40.53], [-3.11, 0.94, 39.85], [-6.22, 0.94, 38.65], [-3.11, 2.41, 38.65], [-1.21, 2.41, 38.65], [-5.01, 2.42, 38.64], [-3.11, 0.94, 37.44], [-6.22, 0.94, 36.76], [-3.11, 0.93, 35.58], [-6.22, 2.44, 35.57], [-4.31, 2.41, 35.51], [-1.9, 2.42, 35.52], [-6.22, 0.9, 34.43], [-3.04, 0.9, 33.64], [-6.22, 0.9, 32.68], [-3.14, 2.4, 32.54], [-1.22, 2.5, 32.52], [-5.0, 2.29, 32.49], [-3.11, 0.99, 31.2], [-0.01, 0.94, 49.15], [-9.32, 0.94, 47.79], [-0.01, 2.41, 48.1], [-10.47, 2.41, 48.08], [-8.17, 2.41, 48.07], [-0.01, 0.94, 46.73], [-9.32, 0.94, 46.0], [-0.01, 0.94, 44.87], [-9.32, 2.41, 44.77], [-7.44, 2.41, 44.82], [-11.2, 2.41, 44.82], [-9.32, 0.94, 43.62], [-0.01, 0.94, 42.94], [-9.32, 0.94, 41.74], [-0.01, 2.41, 41.74], [-10.53, 2.41, 41.74], [-8.11, 2.42, 41.73], [-0.01, 0.94, 40.53], [-9.32, 0.94, 39.85], [-0.01, 0.94, 38.65], [-9.32, 2.41, 38.65], [-7.42, 2.41, 38.65], [-11.22, 2.42, 38.64], [-9.32, 0.94, 37.44], [-0.01, 0.94, 36.76], [-9.33, 0.93, 35.58], [-0.01, 2.4, 35.59], [-10.53, 2.41, 35.52], [-8.12, 2.41, 35.51], [-0.01, 0.92, 34.3], [-9.39, 0.9, 33.64], [-0.01, 0.99, 32.36], [-9.3, 2.4, 32.54], [-7.44, 2.29, 32.49], [-11.21, 2.5, 32.53], [-9.33, 0.99, 31.2]], "relaxed_positions_A": [[-8.28, 5.46, 7.5], [-6.21, 4.08, 6.85], [-6.21, 2.95, 9.03], [-8.28, 1.6, 9.09], [-8.28, 5.88, 11.19], [-6.21, 4.27, 11.15], [-6.21, 2.95, 13.23], [-8.28, 1.6, 13.23], [-8.28, 0.0, 15.3], [-6.21, 4.3, 15.3], [-6.21, 2.95, 17.37], [-8.28, 1.6, 17.37], [-8.28, 0.0, 19.44], [-6.21, 4.3, 19.44], [-6.21, 2.95, 21.51], [-8.28, 1.6, 21.51], [-8.28, 0.0, 23.58], [-6.21, 4.3, 23.58], [-6.23, 2.88, 25.59], [-8.3, 1.57, 25.68], [-8.22, 5.79, 27.71], [-6.12, 4.26, 27.57], [-6.21, 3.16, 29.73], [-7.82, 1.45, 29.71], [-4.14, 5.46, 7.5], [-2.07, 4.08, 6.85], [-2.07, 2.95, 9.03], [-4.14, 1.6, 9.09], [-4.14, 5.88, 11.19], [-2.07, 4.27, 11.15], [-2.07, 2.95, 13.23], [-4.14, 1.6, 13.23], [-4.14, 0.0, 15.3], [-2.07, 4.3, 15.3], [-2.07, 2.95, 17.37], [-4.14, 1.6, 17.37], [-4.14, 0.0, 19.44], [-2.07, 4.3, 19.44], [-2.07, 2.95, 21.51], [-4.14, 1.6, 21.51], [-4.14, 0.0, 23.58], [-2.07, 4.3, 23.58], [-1.98, 2.94, 25.65], [-4.09, 1.67, 25.59], [-4.1, 5.83, 27.5], [-1.97, 4.4, 27.65], [-2.39, 3.22, 29.71], [-4.2, 1.65, 29.46], [-0.0, 5.46, 7.5], [-10.35, 4.08, 6.85], [-10.35, 2.95, 9.03], [-12.42, 1.6, 9.09], [-12.42, 5.88, 11.19], [-10.35, 4.27, 11.15], [-10.35, 2.95, 13.23], [0.0, 1.6, 13.23], [0.0, 0.0, 15.3], [-10.35, 4.3, 15.3], [-10.35, 2.95, 17.37], [0.0, 1.6, 17.37], [0.0, 0.0, 19.44], [-10.35, 4.3, 19.44], [-10.35, 2.95, 21.51], [0.0, 1.6, 21.51], [0.0, 0.0, 23.58], [-10.35, 4.3, 23.58], [-10.34, 3.0, 25.7], [0.06, 1.56, 25.71], [0.11, 0.06, 27.89], [-10.3, 4.19, 27.88], [-10.09, 2.54, 29.92], [-0.23, 1.81, 29.88], [-6.72, 3.98, 49.09], [-3.61, 3.98, 47.73], [-6.72, 5.45, 48.04], [-4.76, 5.45, 48.01], [-2.46, 5.45, 48.01], [-6.72, 3.98, 46.66], [-3.62, 3.98, 45.94], [-6.72, 3.98, 44.81], [-3.62, 5.45, 44.7], [-1.73, 5.45, 44.75], [-5.5, 5.45, 44.75], [-3.61, 3.98, 43.56], [-6.72, 3.98, 42.87], [-3.61, 3.98, 41.67], [-6.72, 5.45, 41.67], [-4.82, 5.45, 41.67], [-2.41, 5.46, 41.67], [-6.72, 3.98, 40.47], [-3.62, 3.98, 39.78], [-6.72, 3.98, 38.58], [-3.61, 5.45, 38.58], [-1.72, 5.45, 38.58], [-5.51, 5.46, 38.58], [-3.61, 3.98, 37.38], [-6.72, 3.98, 36.69], [-3.63, 3.98, 35.49], [-6.73, 5.44, 35.46], [-4.81, 5.45, 35.49], [-2.42, 5.45, 35.5], [-6.71, 3.99, 34.25], [-3.64, 4.0, 33.56], [-6.77, 3.98, 32.12], [-3.64, 5.44, 32.32], [-1.7, 5.41, 32.24], [-5.52, 5.51, 32.25], [-3.48, 3.94, 31.08], [-0.51, 3.98, 49.09], [-9.82, 3.98, 47.73], [-0.51, 5.45, 48.04], [-10.97, 5.45, 48.01], [-8.67, 5.45, 48.01], [-0.51, 3.98, 46.66], [-9.83, 3.98, 45.94], [-0.51, 3.98, 44.81], [-9.83, 5.45, 44.7], [-7.94, 5.45, 44.75], [-11.71, 5.45, 44.75], [-9.82, 3.98, 43.56], [-0.51, 3.98, 42.87], [-9.82, 3.98, 41.67], [-0.51, 5.45, 41.67], [-11.03, 5.45, 41.67], [-8.62, 5.46, 41.67], [-0.51, 3.98, 40.47], [-9.83, 3.98, 39.78], [-0.51, 3.98, 38.58], [-9.82, 5.45, 38.58], [-7.93, 5.45, 38.58], [-11.72, 5.46, 38.58], [-9.82, 3.98, 37.38], [-0.51, 3.98, 36.69], [-9.83, 3.99, 35.52], [-0.52, 5.48, 35.53], [-11.06, 5.45, 35.54], [-8.63, 5.45, 35.52], [-0.56, 4.01, 34.37], [-9.87, 4.03, 33.65], [-0.53, 4.0, 32.62], [-9.87, 5.44, 32.33], [-8.01, 5.45, 32.37], [-11.75, 5.37, 32.29], [-9.86, 3.82, 31.21], [-6.72, 1.03, 49.09], [-3.61, 1.03, 47.73], [-6.72, 2.5, 48.04], [-4.76, 2.5, 48.01], [-2.46, 2.5, 48.01], [-6.72, 1.03, 46.66], [-3.62, 1.03, 45.94], [-6.72, 1.03, 44.81], [-3.62, 2.5, 44.7], [-1.73, 2.5, 44.75], [-5.5, 2.5, 44.75], [-3.61, 1.03, 43.56], [-6.72, 1.03, 42.87], [-3.61, 1.03, 41.67], [-6.72, 2.5, 41.67], [-4.82, 2.5, 41.67], [-2.41, 2.51, 41.67], [-6.72, 1.03, 40.47], [-3.62, 1.03, 39.78], [-6.72, 1.03, 38.58], [-3.61, 2.5, 38.58], [-1.72, 2.5, 38.58], [-5.51, 2.51, 38.58], [-3.61, 1.03, 37.38], [-6.72, 1.03, 36.69], [-3.62, 1.02, 35.49], [-6.74, 2.52, 35.45], [-4.82, 2.49, 35.45], [-2.41, 2.5, 35.46], [-6.72, 1.01, 34.27], [-3.55, 1.0, 33.57], [-6.82, 1.03, 32.37], [-3.65, 2.5, 32.46], [-1.74, 2.58, 32.38], [-5.49, 2.42, 32.35], [-3.55, 1.07, 31.16], [-0.51, 1.03, 49.09], [-9.82, 1.03, 47.73], [-0.51, 2.5, 48.04], [-10.97, 2.5, 48.01], [-8.67, 2.5, 48.01], [-0.51, 1.03, 46.66], [-9.83, 1.03, 45.94], [-0.51, 1.03, 44.81], [-9.83, 2.5, 44.7], [-7.94, 2.5, 44.75], [-11.71, 2.5, 44.75], [-9.82, 1.03, 43.56], [-0.51, 1.03, 42.87], [-9.82, 1.03, 41.67], [-0.51, 2.5, 41.67], [-11.03, 2.5, 41.67], [-8.62, 2.51, 41.67], [-0.51, 1.03, 40.47], [-9.83, 1.03, 39.78], [-0.51, 1.03, 38.58], [-9.82, 2.5, 38.58], [-7.93, 2.5, 38.58], [-11.72, 2.51, 38.58], [-9.82, 1.03, 37.38], [-0.51, 1.03, 36.69], [-9.83, 1.01, 35.52], [-0.51, 2.48, 35.51], [-11.05, 2.51, 35.51], [-8.64, 2.51, 35.48], [-0.54, 1.01, 34.25], [-9.89, 0.98, 33.68], [-0.47, 1.06, 32.27], [-9.84, 2.5, 32.62], [-7.98, 2.5, 32.57], [-11.76, 2.59, 32.57], [-10.05, 1.14, 31.32]], "largest_force_eV_per_A": 0.191}, "run_times": ["structure search with the learned potential PET-MAD and D3 (216 atoms): 693 s on 16 vCPUs (AMD EPYC).", "r²SCAN+rVV10 potentials and edges of a bulk crystal in our DFT code, 2 runs (4 to 6 atoms): 4 s each on 16 vCPUs (AMD EPYC).", "HSE06 band edges of a bulk crystal in our DFT code, 2 runs (4 to 6 atoms): 5 to 7 s each on 16 vCPUs (AMD EPYC).", "r²SCAN+rVV10 relaxation of a slab in our DFT code, 8 runs (72 to 216 atoms): 61 to 4,051 s each on 16 vCPUs (AMD EPYC, Intel Xeon).", "r²SCAN+rVV10 single point of a slab in our DFT code, 5 runs (72 to 216 atoms): 56 to 380 s each on 16 vCPUs (AMD EPYC, Intel Xeon)."]}